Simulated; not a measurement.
{"subject": "Diffusion of As in place of Si, with one Si vacancy, at charge 0, along the Σ3 (112)[1-10] symmetric tilt boundary of Si (diamond)", "series": ["Vacancies, alone or with a guest, diffusing along the Σ3 (112)[1-10] symmetric tilt boundary of Si (diamond), in which the moving element or its charge changes", "Diffusion of As in place of Si, with one Si vacancy, at charge 0, along grain boundaries of Si (diamond), in which the boundary changes"], "method": "Plane-wave PAW r²SCAN, at a cutoff of 390 eV, with no spin–orbit coupling, zero-point energy, tunnelling or entropy. The periodic cell has 224 sites and one defect, 10.2 Å from its images. Its size is fixed, as are the atoms at its second boundary, 15.9 Å away. The perfect crystal's cell has 216 sites, and meshes that are about as dense. A learned potential proposed the defect's forms and the hops between them, some of several atoms at once, within about 4.5 Å of the boundary. An optimiser of ours then relaxed on r²SCAN's forces the forms that might be lowest, and the forms and saddles of the lowest routes, aiming at 0.03 eV/Å, on 3 k-points and with a Gaussian smearing of 0.01 eV. It passed by those of the host's hops that the potential, corrected by the case's DFT results, put about 0.3 eV or more under their route's top. For some lesser hop it found only a path that stays under the route's top, and no saddle. Hops in which atoms pass from site to site in a ring round the cell were left out. Each relaxed hop was traced from end to end, in steps that move no atom by more than about 0.7 Å, so a short one may have no points but its ends and its top. No frequencies were calculated. Each energy is a single point on 3 k-points, with a search for lower electronic states, extrapolated from a smearing of 0.01 eV. In the hybrids that search is the program's lighter one. The other methods are such single points on r²SCAN's deciding structures, on 3 k-points, scaled to their own volume of Si: HSE06 (300 eV, lengths × 0.999), DD-PBE0 (300 eV, lengths × 1.0024) and PBEsol (300 eV, lengths × 0.9978). Lengths, charges and moments are r²SCAN's. DD-PBE0 is a dielectric-dependent hybrid, whose share of exact exchange, 0.085, is one over r²SCAN's electronic permittivity of the host. Levels are means over the k-points, counted from the perfect crystal's valence edge. One with little share near the defect is the host's. A route is a chain of hops that carries As on without end, at least partly along the named direction, and its migration barrier is its highest point over that defect's lowest form. A guest and its vacancy or extra atom travel together, within about half the cell's width, so routes on which they part are left out. Each migration barrier counts from the lowest state in its own cell, so where the boundary binds the mover it can have a higher one than the crystal and still carry more.", "known_errors": "In random cases with a gap, a second search, twice as hard and on another potential, changed the easiest direction's value by 0.14 eV on average (10% of the mean value), and by over 0.1 eV in 2 of 12, and the other direction's by 0.05 eV on average (3% of the mean value), and by over 0.1 eV in 1 of 10. In tests, mostly of metals' grain boundaries, a new search in a cell of about twice the area changed the easiest direction's value by 0.15 eV on average (8% of the mean value), and by over 0.1 eV in 7 of 12, and the other direction's by 0.13 eV on average (6% of the mean value), and by over 0.1 eV in 3 of 11. One ordered boundary or interface at 0 K isn't a real one, which is more disordered and has many routes.", "lab_check": "Too few measurements could be compared to pass or fail our migration barriers in semiconductors. The mean error of r²SCAN was 1.39 eV for 5 activation energies of guests in polycrystalline Si, two of them of one guest (51% of their size, with 4 of ours too low). A dopant's measured one includes the cost of forming the defect that carries it, which a migration barrier doesn't. Counted instead from the dopant on its site, as we did only afterwards, As's two values are 30 and 33% too low.", "clean_boundary": {"method": "r²SCAN", "crystal": "diamond", "sigma": 3, "disorientation_deg": 60.0, "energy_J_m2": 0.426, "excess_volume_A": 0.39, "work_of_separation_J_m2": 2.94, "roomiest_hole_radius_A": 3.09, "roomiest_hole_radius_in_the_bulk_A": 2.36, "repeat_in_coincidence_cells": 2, "found_by": "A search of 14,208 trials on interatomic potentials, ranked by the learned PET-MAD, varied the grains' slide, the boundary's number of atoms and its repeat, at the crystal's composition. r²SCAN relaxed the lowest candidates, and this is the lowest of those that ended soundly, or the simplest that ties with it.", "potential's_drop_across_each_grain_of_this_cell_V": 0.13}, "gap_of_the_perfect_crystal_eV": {"r²SCAN": 0.77, "HSE06": 1.13, "DD-PBE0": 0.99, "PBEsol": 0.47}, "in_the_perfect_crystal": [{"defect": "As in place of Si, with one Si vacancy", "searched": {"PET-MAD": {"starts": 13, "forms": 4, "paths": 10}, "r²SCAN": {"forms": 3, "paths": 3, "further_tops_looked_at": 8}}, "forms": [{"form": "A", "As": {"neighbours_A": {"Si": [2.4, 2.4, 2.41]}, "next_atom_beyond_those_A": 3.55, "Voronoi_volume_A3": 24.2, "from_the_nearest_Si_site_A": 0.16, "Bader_charge_e": -0.92, "moment_muB": 0.02}, "emptiest_Si_site_before_it_was_emptied": {"neighbours_A": {"Si": [2.36, 2.36, 2.36, 2.36]}, "next_atom_beyond_those_A": 3.85, "Voronoi_volume_A3": 20.2}, "nearest_atom_to_that_site_now_A": 2.03, "As_to_that_A": 2.2, "levels": {"r²SCAN": {"highest_filled": {"eV": 0.03, "share_near_the_defect": 0.31}, "lowest_empty": {"eV": 0.67, "share_near_the_defect": 0.38}, "cell_moment_muB": 1.0}, "HSE06": {"highest_filled": {"eV": 0.08, "share_near_the_defect": 0.34}, "lowest_empty": {"eV": 1.01, "share_near_the_defect": 0.39}, "cell_moment_muB": 1.0}}, "over_the_lowest_form_eV": {"r²SCAN": 0.0}}, {"form": "B", "As": {"neighbours_A": {"Si": [2.4, 2.41, 2.42, 2.42]}, "next_atom_beyond_those_A": 3.72, "Voronoi_volume_A3": 21.1, "from_the_nearest_Si_site_A": 0.06, "Bader_charge_e": -1.19, "moment_muB": 0.0}, "emptiest_Si_site_before_it_was_emptied": {"neighbours_A": {"Si": [2.36, 2.36, 2.36, 2.36]}, "next_atom_beyond_those_A": 3.85, "Voronoi_volume_A3": 20.2}, "nearest_atom_to_that_site_now_A": 1.93, "As_to_that_A": 3.87, "levels": {"r²SCAN": {"highest_filled": {"eV": 0.18, "share_near_the_defect": 0.41}, "lowest_empty": {"eV": 0.69, "share_near_the_defect": 0.36}, "cell_moment_muB": 1.0}}, "over_the_lowest_form_eV": {"r²SCAN": 1.01}}, {"form": "C", "As": {"neighbours_A": {"Si": [2.42, 2.42, 2.43, 2.43]}, "next_atom_beyond_those_A": 3.84, "Voronoi_volume_A3": 21.4, "from_the_nearest_Si_site_A": 0.02, "Bader_charge_e": -1.21, "moment_muB": 0.0}, "emptiest_Si_site_before_it_was_emptied": {"neighbours_A": {"Si": [2.36, 2.36, 2.36, 2.36]}, "next_atom_beyond_those_A": 3.85, "Voronoi_volume_A3": 20.2}, "nearest_atom_to_that_site_now_A": 2.11, "As_to_that_A": 4.5, "levels": {"r²SCAN": {"highest_filled": {"eV": 0.19, "share_near_the_defect": 0.37}, "lowest_empty": {"eV": 0.77, "share_near_the_defect": 0.38}, "cell_moment_muB": 3.0}}, "over_the_lowest_form_eV": {"r²SCAN": 1.04}}], "main_hops": [{"hop": 1, "between_forms": ["A", "A"], "atoms_that_move_A": [["As", 2.04]], "As_at_the_top": {"neighbours_A": {"Si": [2.78, 2.79, 2.83, 2.83, 2.86, 2.86]}, "next_atom_beyond_those_A": 3.99, "Voronoi_volume_A3": 22.7, "Bader_charge_e": -0.28, "moment_muB": -0.02}, "levels": {"r²SCAN": {"highest_filled": {"eV": 0.05, "share_near_the_defect": 0.31}, "lowest_empty": {"eV": 0.41, "share_near_the_defect": 0.45}, "cell_moment_muB": -1.0}}, "top_over_its_two_ends_eV": {"r²SCAN": [1.08, 1.08]}, "top_over_the_lowest_form_eV": {"r²SCAN": 1.08}}, {"hop": 2, "between_forms": ["B", "A"], "atoms_that_move_A": [["Si", 1.73]], "Si_at_the_top": {"neighbours_A": {"Si": [2.42, 2.51], "As": [2.45]}, "next_atom_beyond_those_A": 2.98, "Voronoi_volume_A3": 22.0, "Bader_charge_e": 0.27, "moment_muB": -0.0}, "levels": {"r²SCAN": {"highest_filled": {"eV": 0.42, "share_near_the_defect": 0.45}, "lowest_empty": {"eV": 0.64, "share_near_the_defect": 0.46}}, "HSE06": {"highest_filled": {"eV": 0.36, "share_near_the_defect": 0.44}, "lowest_empty": {"eV": 0.83, "share_near_the_defect": 0.49}, "cell_moment_muB": 1.0}}, "top_over_its_two_ends_eV": {"r²SCAN": [0.12, 1.13]}, "top_over_the_lowest_form_eV": {"r²SCAN": 1.13}}, {"hop": 3, "between_forms": ["B", "C"], "atoms_that_move_A": [["Si", 1.69]], "Si_at_the_top": {"neighbours_A": {"Si": [2.4, 2.45, 2.46]}, "next_atom_beyond_those_A": 3.09, "Voronoi_volume_A3": 21.7, "Bader_charge_e": 0.15, "moment_muB": -0.09}, "levels": {"r²SCAN": {"highest_filled": {"eV": 0.22, "share_near_the_defect": 0.46}, "lowest_empty": {"eV": 0.71, "share_near_the_defect": 0.48}, "cell_moment_muB": -1.0}, "HSE06": {"highest_filled": {"eV": 0.31, "share_near_the_defect": 0.49}, "lowest_empty": {"eV": 1.03, "share_near_the_defect": 0.5}, "cell_moment_muB": 1.0}}, "top_over_its_two_ends_eV": {"r²SCAN": [0.13, 0.09]}, "top_over_the_lowest_form_eV": {"r²SCAN": 1.14}}], "lowest_route_in_any_direction": {"hops_in_a_repeat": 18, "repeat_A": 3.85, "highest_hop": 3, "migration_barrier_eV": {"r²SCAN": 1.14, "HSE06": 1.17, "DD-PBE0": 1.11, "PBEsol": 0.97}}}], "at_the_boundary": [{"defect": "As in place of Si, with one Si vacancy", "searched": {"PET-MAD": {"starts": 422, "forms": 362, "paths": 422}, "r²SCAN": {"forms": 127, "paths": 57, "further_tops_looked_at": 34}}, "forms": [{"form": "A", "As": {"height_A": 2.35, "neighbours_A": {"Si": [2.38, 2.39, 2.4]}, "next_atom_beyond_those_A": 3.43, "Voronoi_volume_A3": 25.9, "from_the_nearest_Si_site_A": 0.2, "moment_muB": 0.02}, "emptiest_Si_site_before_it_was_emptied": {"height_A": 3.35, "neighbours_A": {"Si": [2.3, 2.36, 2.36, 2.37]}, "next_atom_beyond_those_A": 3.36, "Voronoi_volume_A3": 19.9}, "nearest_atom_to_that_site_now_A": 1.79, "As_to_that_A": 2.29, "levels": {"r²SCAN": {"highest_filled": {"eV": -0.16, "share_near_the_defect": 0.39}, "lowest_empty": {"eV": 0.71, "share_near_the_defect": 0.43}, "cell_moment_muB": 1.0}, "HSE06": {"highest_filled": {"eV": -0.09, "share_near_the_defect": 0.42}, "lowest_empty": {"eV": 1.04, "share_near_the_defect": 0.44}, "cell_moment_muB": 1.0}}, "over_the_lowest_form_eV": {"r²SCAN": 0.0}}, {"form": "B", "As": {"height_A": 2.68, "neighbours_A": {"Si": [2.38, 2.4, 2.44]}, "next_atom_beyond_those_A": 3.54, "Voronoi_volume_A3": 25.5, "from_the_nearest_Si_site_A": 0.07, "moment_muB": 0.01}, "emptiest_Si_site_before_it_was_emptied": {"height_A": 1.68, "neighbours_A": {"Si": [2.34, 2.35, 2.37, 2.38]}, "next_atom_beyond_those_A": 3.71, "Voronoi_volume_A3": 21.4}, "nearest_atom_to_that_site_now_A": 1.95, "As_to_that_A": 2.31, "levels": {"r²SCAN": {"highest_filled": {"eV": -0.19, "share_near_the_defect": 0.4}, "lowest_empty": {"eV": 0.74, "share_near_the_defect": 0.41}, "cell_moment_muB": 1.0}}, "over_the_lowest_form_eV": {"r²SCAN": 0.47}}, {"form": "C", "As": {"height_A": 0.82, "neighbours_A": {"Si": [2.37, 2.37, 2.43]}, "next_atom_beyond_those_A": 3.3, "Voronoi_volume_A3": 24.2, "from_the_nearest_Si_site_A": 0.13, "moment_muB": 0.02}, "emptiest_Si_site_before_it_was_emptied": {"height_A": 0.48, "neighbours_A": {"Si": [2.34, 2.37, 2.38, 2.38]}, "next_atom_beyond_those_A": 3.62, "Voronoi_volume_A3": 20.9}, "nearest_atom_to_that_site_now_A": 1.96, "As_to_that_A": 2.29, "levels": {"r²SCAN": {"highest_filled": {"eV": 0.01, "share_near_the_defect": 0.45}, "lowest_empty": {"eV": 0.8, "share_near_the_defect": 0.37}, "cell_moment_muB": 1.0}}, "over_the_lowest_form_eV": {"r²SCAN": 0.52}}, {"form": "D", "As": {"height_A": 2.53, "neighbours_A": {"Si": [2.41, 2.41, 2.43]}, "next_atom_beyond_those_A": 3.34, "Voronoi_volume_A3": 24.4, "from_the_nearest_Si_site_A": 0.16, "moment_muB": -0.01}, "emptiest_Si_site_before_it_was_emptied": {"height_A": 0.49, "neighbours_A": {"Si": [2.32, 2.36, 2.36, 2.38]}, "next_atom_beyond_those_A": 3.54, "Voronoi_volume_A3": 20.0}, "nearest_atom_to_that_site_now_A": 1.89, "As_to_that_A": 2.24, "levels": {"r²SCAN": {"highest_filled": {"eV": -0.2, "share_near_the_defect": 0.42}, "lowest_empty": {"eV": 0.69, "share_near_the_defect": 0.36}, "cell_moment_muB": -1.0}}, "over_the_lowest_form_eV": {"r²SCAN": 0.65}}, {"form": "E", "As": {"height_A": 0.66, "neighbours_A": {"Si": [2.37, 2.4, 2.41]}, "next_atom_beyond_those_A": 3.49, "Voronoi_volume_A3": 24.2, "from_the_nearest_Si_site_A": 0.17, "moment_muB": 0.02}, "emptiest_Si_site_before_it_was_emptied": {"height_A": 2.69, "neighbours_A": {"Si": [2.36, 2.36, 2.38, 2.4]}, "next_atom_beyond_those_A": 3.7, "Voronoi_volume_A3": 20.7}, "nearest_atom_to_that_site_now_A": 2.07, "As_to_that_A": 2.21, "levels": {"r²SCAN": {"highest_filled": {"eV": -0.14, "share_near_the_defect": 0.38}, "lowest_empty": {"eV": 0.59, "share_near_the_defect": 0.4}, "cell_moment_muB": 1.0}}, "over_the_lowest_form_eV": {"r²SCAN": 0.8}}, {"form": "F", "As": {"height_A": 0.43, "neighbours_A": {"Si": [2.36, 2.39, 2.4]}, "next_atom_beyond_those_A": 3.43, "Voronoi_volume_A3": 24.2, "from_the_nearest_Si_site_A": 0.08, "moment_muB": 0.03}, "emptiest_Si_site_before_it_was_emptied": {"height_A": 0.89, "neighbours_A": {"Si": [2.35, 2.37, 2.38, 2.38]}, "next_atom_beyond_those_A": 3.41, "Voronoi_volume_A3": 20.7}, "nearest_atom_to_that_site_now_A": 1.98, "As_to_that_A": 2.33, "levels": {"r²SCAN": {"highest_filled": {"eV": 0.06, "share_near_the_defect": 0.47}, "lowest_empty": {"eV": 0.46, "share_near_the_defect": 0.45}, "cell_moment_muB": 1.0}}, "over_the_lowest_form_eV": {"r²SCAN": 0.86}}, {"form": "G", "As": {"height_A": 2.72, "neighbours_A": {"Si": [2.42, 2.42, 2.42, 2.46]}, "next_atom_beyond_those_A": 3.74, "Voronoi_volume_A3": 21.5, "from_the_nearest_Si_site_A": 0.07, "moment_muB": 0.0}, "emptiest_Si_site_before_it_was_emptied": {"height_A": 2.67, "neighbours_A": {"Si": [2.36, 2.36, 2.38, 2.42]}, "next_atom_beyond_those_A": 3.69, "Voronoi_volume_A3": 20.9}, "nearest_atom_to_that_site_now_A": 1.88, "As_to_that_A": 4.7, "levels": {"r²SCAN": {"highest_filled": {"eV": 0.07, "share_near_the_defect": 0.42}, "lowest_empty": {"eV": 0.64, "share_near_the_defect": 0.43}, "cell_moment_muB": 1.0}}, "over_the_lowest_form_eV": {"r²SCAN": 1.6}}], "main_hops": [{"hop": 1, "between_forms": ["one that isn't listed", "one that isn't listed"], "atoms_that_move_A": [["As", 2.2]], "As_at_the_top": {"height_A": 0.74, "neighbours_A": {"Si": [2.53, 2.62, 2.69, 2.83]}, "next_atom_beyond_those_A": 3.18, "Voronoi_volume_A3": 23.2, "moment_muB": 0.01}, "levels": {"r²SCAN": {"highest_filled": {"eV": -0.07, "share_near_the_defect": 0.42}, "lowest_empty": {"eV": 0.47, "share_near_the_defect": 0.48}, "cell_moment_muB": 1.0}, "HSE06": {"highest_filled": {"eV": 0.01, "share_near_the_defect": 0.44}, "lowest_empty": {"eV": 0.77, "share_near_the_defect": 0.5}, "cell_moment_muB": -1.0}}, "top_over_the_lowest_form_eV": {"r²SCAN": 1.92}}, {"hop": 2, "between_forms": ["C", "F"], "atoms_that_move_A": [["As", 2.23]], "As_at_the_top": {"height_A": 0.71, "neighbours_A": {"Si": [2.53, 2.64, 2.72, 2.8]}, "next_atom_beyond_those_A": 3.12, "Voronoi_volume_A3": 23.1, "moment_muB": 0.01}, "levels": {"r²SCAN": {"highest_filled": {"eV": -0.06, "share_near_the_defect": 0.43}, "lowest_empty": {"eV": 0.45, "share_near_the_defect": 0.48}, "cell_moment_muB": 1.0}, "HSE06": {"highest_filled": {"eV": 0.01, "share_near_the_defect": 0.45}, "lowest_empty": {"eV": 0.74, "share_near_the_defect": 0.5}, "cell_moment_muB": -1.0}}, "top_over_its_two_ends_eV": {"r²SCAN": [1.41, 1.07]}, "top_over_the_lowest_form_eV": {"r²SCAN": 1.93}}, {"hop": 3, "between_forms": ["D", "E"], "atoms_that_move_A": [["As", 2.07]], "As_at_the_top": {"height_A": 1.6, "neighbours_A": {"Si": [2.67, 2.8, 2.85, 2.86, 2.96, 2.98]}, "next_atom_beyond_those_A": 3.73, "Voronoi_volume_A3": 23.4, "moment_muB": 0.03}, "levels": {"r²SCAN": {"highest_filled": {"eV": -0.01, "share_near_the_defect": 0.49}, "lowest_empty": {"eV": 0.24, "share_near_the_defect": 0.49}, "cell_moment_muB": 1.0}}, "top_over_its_two_ends_eV": {"r²SCAN": [1.52, 1.38]}, "top_over_the_lowest_form_eV": {"r²SCAN": 2.17}}, {"hop": 4, "between_forms": ["B", "G"], "atoms_that_move_A": [["Si", 2.09], ["Si", 1.89]], "Si_at_the_top": {"height_A": 2.79, "neighbours_A": {"Si": [2.55, 2.56, 2.67, 2.82, 2.89, 2.98]}, "next_atom_beyond_those_A": 3.68, "Voronoi_volume_A3": 20.8, "moment_muB": 0.02}, "levels": {"r²SCAN": {"highest_filled": {"eV": -0.04, "share_near_the_defect": 0.51}, "lowest_empty": {"eV": 0.26, "share_near_the_defect": 0.51}, "cell_moment_muB": 1.0}, "HSE06": {"highest_filled": {"eV": 0.05, "share_near_the_defect": 0.52}, "lowest_empty": {"eV": 0.52, "share_near_the_defect": 0.53}, "cell_moment_muB": 1.0}}, "top_over_its_two_ends_eV": {"r²SCAN": [1.81, 0.67]}, "top_over_the_lowest_form_eV": {"r²SCAN": 2.28}}], "lowest_route_along_[1-10]": {"hops_in_a_repeat": 22, "repeat_A": {"[1-10]": 7.7, "[11-1]": 0.0}, "highest_hop": 2, "migration_barrier_eV": {"r²SCAN": 1.93, "HSE06": 2.07, "DD-PBE0": 1.9}}, "lowest_route_along_[11-1]": {"hops_in_a_repeat": 42, "repeat_A": {"[1-10]": 3.85, "[11-1]": 9.43}, "highest_hop": 4, "migration_barrier_eV": {"r²SCAN": 2.28, "HSE06": 2.36, "DD-PBE0": 2.13, "PBEsol": 1.79}}}], "result": {"in the perfect crystal": {"migration_barrier_eV": {"r²SCAN": 1.14, "HSE06": 1.17, "DD-PBE0": 1.11, "PBEsol": 0.97}}, "along [1-10]": {"migration_barrier_eV": {"r²SCAN": 1.93, "HSE06": 2.07, "DD-PBE0": 1.9}}, "along [11-1]": {"migration_barrier_eV": {"r²SCAN": 2.28, "HSE06": 2.36, "DD-PBE0": 2.13, "PBEsol": 1.79}}, "segregation_energy_eV_negative_if_bound": {"r²SCAN": -0.78, "HSE06": -0.84, "DD-PBE0": -0.76, "PBEsol": -0.66}, "easiest_top_over_the_lowest_state_in_the_perfect_crystal_eV": {"r²SCAN": 1.15, "HSE06": 1.23, "DD-PBE0": 1.14}, "easiest_direction_less_the_perfect_crystal_eV": {"r²SCAN": 0.79, "HSE06": 0.9, "DD-PBE0": 0.79}, "with_the_segregation_energy_counted": {"about": "That difference plus the segregation energy is the change in the activation energy of the flux that this defect carries, while it's dilute and in equilibrium with the perfect crystal. A strongly bound one soon fills its sites, and then gains less. Another defect may carry more.", "easiest_direction_less_the_perfect_crystal_eV": {"r²SCAN": 0.02, "HSE06": 0.06, "DD-PBE0": 0.04}}, "log10_rates": {"about": "The common logarithm of (kT/h) exp(−E/kT), per second, with that migration barrier as E. The prefactor is assumed, and entropies and correlation are left out, so it may be off by a few powers of ten. It's for a defect that is already there.", "at_400_C": {"easiest direction": {"r²SCAN": -1.3, "HSE06": -2.4, "DD-PBE0": -1.1, "PBEsol": -0.3, "spread": 2.1}, "perfect crystal": {"r²SCAN": 4.6, "HSE06": 4.4, "DD-PBE0": 4.8, "PBEsol": 5.9, "spread": 1.5}}, "at_1000_C": {"easiest direction": {"r²SCAN": 5.8, "HSE06": 5.2, "DD-PBE0": 5.9, "PBEsol": 6.3, "spread": 1.1}, "perfect crystal": {"r²SCAN": 8.9, "HSE06": 8.8, "DD-PBE0": 9.0, "PBEsol": 9.6, "spread": 0.8}}}}, "structures": {"of": "As in place of Si, with one Si vacancy, at the boundary, relaxed in r²SCAN", "cell_A": [[11.549, 9.4297, 0.0], [-3.8497, 9.4297, 0.0], [0.0, 0.0, 31.8957]], "boundary_at_z_A": 15.95, "symbols": "Si Si Si Si Si Si Si Si Si Si Si Si Si Si Si Si Si Si Si Si Si Si Si Si Si Si Si Si Si Si Si Si Si Si Si Si Si Si Si Si Si Si Si Si Si Si Si Si Si Si Si Si Si Si Si Si Si Si Si Si Si Si Si Si Si Si Si Si Si Si Si Si Si Si Si Si Si Si Si Si Si Si Si Si Si Si Si Si Si Si Si Si Si Si Si Si Si Si Si Si Si Si Si Si Si Si Si Si Si Si Si Si Si Si Si Si Si Si Si Si Si Si Si Si Si Si Si Si Si Si Si Si Si Si Si Si Si Si Si Si Si Si Si Si Si Si Si Si Si Si Si Si Si Si Si Si Si Si Si Si Si Si Si Si Si Si Si Si Si Si Si Si Si Si Si Si Si Si Si Si Si Si Si Si Si Si Si Si Si Si Si Si Si Si Si Si Si Si Si Si Si Si Si Si Si Si Si Si Si Si Si Si Si Si Si Si Si Si Si Si Si Si As", "lowest_form_A": [[4.71, 0.81, 0.08], [1.07, 0.82, 0.08], [6.74, 2.03, 0.44], [2.89, 2.27, 0.5], [4.88, 6.32, 1.68], [8.6, 6.32, 1.68], [5.51, 8.61, 1.72], [7.97, 8.61, 1.73], [6.74, 3.99, 31.01], [2.89, 4.15, 31.02], [4.86, 5.39, 31.42], [8.62, 5.39, 31.42], [8.56, 10.24, 0.08], [4.92, 10.25, 0.08], [10.59, 11.46, 0.44], [6.74, 11.7, 0.5], [8.73, 15.75, 1.68], [12.44, 15.75, 1.68], [9.36, 18.04, 1.72], [11.82, 18.04, 1.73], [10.59, 13.42, 31.01], [6.74, 13.58, 31.02], [8.71, 14.82, 31.42], [12.47, 14.82, 31.42], [6.72, 2.99, 2.68], [2.89, 3.18, 2.7], [2.89, 5.58, 2.73], [6.74, 5.37, 2.77], [0.98, 2.34, 3.82], [4.77, 2.34, 3.85], [4.89, 9.41, 3.86], [8.58, 9.43, 3.89], [10.59, 8.66, 4.93], [2.89, 6.29, 4.97], [6.74, 6.23, 4.98], [6.72, 8.6, 5.08], [8.66, 3.13, 6.02], [4.78, 3.12, 6.07], [8.67, 5.48, 6.08], [4.81, 5.48, 6.08], [6.74, 2.34, 7.12], [2.84, 2.35, 7.2], [10.61, 9.46, 7.2], [6.72, 9.41, 7.27], [8.68, 8.62, 8.3], [8.66, 6.26, 8.31], [4.83, 6.27, 8.29], [4.8, 8.61, 8.36], [6.74, 3.12, 9.33], [2.82, 3.17, 9.43], [6.74, 5.48, 9.43], [2.91, 5.51, 9.39], [4.8, 2.3, 10.37], [0.92, 2.73, 10.83], [8.67, 9.39, 10.51], [4.79, 9.33, 10.63], [6.76, 6.25, 11.68], [2.83, 6.2, 11.64], [6.79, 8.62, 11.74], [10.52, 8.67, 11.8], [4.85, 3.11, 12.51], [8.67, 2.98, 12.57], [4.79, 5.44, 12.69], [8.66, 5.35, 12.72], [6.7, 2.36, 13.71], [3.71, 0.07, 13.93], [6.14, 0.07, 13.91], [4.82, 5.34, 15.03], [8.67, 5.22, 15.06], [6.71, 3.96, 15.46], [2.97, 3.89, 15.4], [6.82, 8.53, 16.02], [10.48, 8.53, 16.02], [4.82, 7.28, 16.38], [8.66, 7.09, 16.43], [6.68, 3.01, 17.6], [2.96, 2.99, 17.57], [6.06, 0.7, 17.63], [3.61, 0.7, 17.65], [4.82, 6.33, 18.6], [8.66, 6.17, 18.62], [8.66, 3.77, 18.66], [4.82, 3.95, 18.68], [10.57, 7.02, 19.73], [6.77, 7.02, 19.76], [6.67, -0.07, 19.78], [2.98, -0.07, 19.8], [0.97, 0.72, 20.82], [8.66, 3.08, 20.91], [4.82, 3.13, 20.91], [4.84, 0.76, 21.0], [2.88, 6.24, 21.93], [6.74, 6.25, 21.97], [2.88, 3.89, 22.01], [6.75, 3.89, 22.03], [4.8, 7.03, 23.05], [8.68, 7.05, 23.06], [0.95, -0.04, 23.1], [4.84, -0.03, 23.21], [2.87, 0.77, 24.22], [2.88, 3.12, 24.24], [6.74, 3.13, 24.26], [6.76, 0.78, 24.32], [4.8, 6.26, 25.26], [8.68, 6.26, 25.27], [4.8, 3.89, 25.38], [8.68, 3.9, 25.39], [6.74, 7.08, 26.29], [10.6, 7.12, 26.34], [2.88, -0.01, 26.44], [6.75, 0.02, 26.59], [4.78, 3.1, 27.63], [8.7, 3.1, 27.64], [4.74, 0.74, 27.69], [1.04, 0.74, 27.72], [6.74, 6.21, 28.43], [2.89, 6.4, 28.53], [6.74, 3.89, 28.66], [2.89, 4.04, 28.68], [8.59, 6.98, 29.65], [4.89, 6.98, 29.66], [7.98, 9.27, 29.86], [5.51, 9.27, 29.87], [10.58, 12.43, 2.68], [6.74, 12.62, 2.7], [6.74, 15.02, 2.74], [10.58, 14.81, 2.78], [4.84, 11.77, 3.81], [8.64, 11.8, 3.86], [8.74, 18.85, 3.86], [12.42, 18.84, 3.89], [14.44, 18.07, 4.9], [6.73, 15.74, 4.98], [10.57, 15.68, 5.0], [10.56, 18.05, 5.1], [12.51, 12.56, 6.04], [8.66, 12.61, 6.09], [12.51, 14.92, 6.08], [8.64, 14.98, 6.14], [10.6, 11.82, 7.19], [6.72, 11.77, 7.12], [14.45, 18.84, 7.16], [10.55, 18.86, 7.31], [12.53, 18.05, 8.29], [12.51, 15.7, 8.3], [8.62, 15.81, 8.37], [8.62, 18.2, 8.53], [10.61, 12.63, 9.41], [6.71, 12.56, 9.32], [10.54, 14.98, 9.4], [6.72, 14.93, 9.45], [8.65, 11.74, 10.33], [4.8, 11.68, 10.4], [12.52, 18.81, 10.5], [8.65, 19.08, 10.88], [10.62, 15.69, 11.65], [6.71, 15.73, 11.69], [10.68, 18.08, 11.79], [14.36, 18.01, 11.75], [8.61, 12.59, 12.46], [8.67, 14.91, 12.68], [12.48, 14.4, 12.39], [6.79, 11.8, 13.7], [10.35, 11.74, 13.72], [7.37, 9.5, 13.91], [9.81, 9.48, 13.94], [8.68, 14.78, 15.03], [12.53, 14.46, 14.82], [10.55, 13.34, 15.42], [6.79, 13.4, 15.45], [10.73, 17.93, 15.99], [14.35, 17.92, 16.0], [8.68, 16.75, 16.35], [12.53, 16.4, 16.25], [10.53, 12.45, 17.58], [6.81, 12.47, 17.6], [9.88, 10.16, 17.65], [7.43, 10.17, 17.66], [8.67, 15.8, 18.58], [12.52, 15.57, 18.52], [12.52, 13.18, 18.63], [8.68, 13.41, 18.69], [14.4, 16.43, 19.7], [10.64, 16.43, 19.7], [10.51, 9.38, 19.79], [6.82, 9.38, 19.82], [4.81, 10.15, 20.83], [12.52, 12.5, 20.89], [8.68, 12.57, 20.91], [8.68, 10.2, 21.01], [6.74, 15.68, 21.95], [10.61, 15.68, 21.94], [6.74, 13.32, 22.01], [10.61, 13.32, 22.02], [8.67, 16.46, 23.04], [12.53, 16.47, 23.06], [4.8, 9.39, 23.1], [8.69, 9.41, 23.21], [6.72, 10.2, 24.23], [6.74, 12.55, 24.24], [10.6, 12.56, 24.26], [10.62, 10.21, 24.32], [8.66, 15.69, 25.26], [12.53, 15.69, 25.27], [8.66, 13.32, 25.37], [12.53, 13.32, 25.39], [10.59, 16.51, 26.29], [14.44, 16.55, 26.34], [6.72, 9.42, 26.44], [10.6, 9.45, 26.59], [8.63, 12.53, 27.63], [12.55, 12.53, 27.64], [8.59, 10.17, 27.69], [4.89, 10.17, 27.72], [10.59, 15.64, 28.43], [6.74, 15.83, 28.53], [10.59, 13.32, 28.66], [6.74, 13.47, 28.68], [12.44, 16.41, 29.66], [8.74, 16.41, 29.66], [11.82, 18.7, 29.86], [9.36, 18.7, 29.87], [2.89, 2.29, 13.6]], "top_of_the_easiest_route_A": [[4.71, 0.81, 0.08], [1.07, 0.82, 0.08], [6.74, 2.03, 0.44], [2.89, 2.27, 0.5], [4.88, 6.32, 1.68], [8.6, 6.32, 1.68], [5.51, 8.61, 1.72], [7.97, 8.61, 1.73], [6.74, 3.99, 31.01], [2.89, 4.15, 31.02], [4.86, 5.39, 31.42], [8.62, 5.39, 31.42], [8.56, 10.24, 0.08], [4.92, 10.25, 0.08], [10.59, 11.46, 0.44], [6.74, 11.7, 0.5], [8.73, 15.75, 1.68], [12.44, 15.75, 1.68], [9.36, 18.04, 1.72], [11.82, 18.04, 1.73], [10.59, 13.42, 31.01], [6.74, 13.58, 31.02], [8.71, 14.82, 31.42], [12.47, 14.82, 31.42], [6.74, 2.99, 2.67], [2.89, 3.18, 2.69], [2.89, 5.57, 2.74], [6.74, 5.37, 2.78], [0.99, 2.33, 3.81], [4.79, 2.33, 3.83], [4.89, 9.4, 3.86], [8.58, 9.4, 3.89], [10.6, 8.63, 4.92], [2.89, 6.27, 4.98], [6.73, 6.22, 5.0], [6.72, 8.59, 5.08], [8.68, 3.12, 6.02], [4.81, 3.1, 6.05], [8.67, 5.47, 6.1], [4.8, 5.46, 6.11], [6.76, 2.33, 7.11], [2.88, 2.31, 7.14], [10.61, 9.41, 7.19], [6.72, 9.39, 7.29], [8.68, 8.6, 8.3], [8.65, 6.25, 8.33], [4.8, 6.24, 8.34], [4.79, 8.59, 8.4], [6.77, 3.12, 9.31], [2.88, 3.1, 9.35], [6.72, 5.49, 9.47], [2.88, 5.46, 9.47], [4.84, 2.25, 10.29], [1.0, 2.28, 10.5], [8.68, 9.39, 10.52], [4.81, 9.36, 10.66], [6.72, 6.29, 11.74], [2.86, 6.26, 11.72], [6.81, 8.65, 11.77], [10.51, 8.66, 11.8], [4.91, 3.13, 12.4], [8.69, 3.0, 12.59], [4.78, 5.41, 12.75], [8.62, 5.36, 12.74], [3.15, 2.54, 13.78], [6.71, 2.35, 13.69], [3.61, 0.2, 13.94], [6.06, 0.09, 13.91], [8.45, 5.26, 15.07], [6.48, 3.89, 15.45], [6.79, 8.6, 16.03], [10.44, 8.59, 16.03], [4.77, 7.35, 16.41], [8.6, 7.14, 16.43], [6.68, 3.08, 17.63], [3.05, 3.23, 17.49], [6.03, 0.8, 17.66], [3.57, 0.89, 17.63], [4.82, 6.43, 18.62], [8.65, 6.25, 18.64], [8.66, 3.85, 18.68], [4.85, 4.06, 18.74], [10.55, 7.1, 19.75], [6.76, 7.11, 19.77], [6.65, 0.01, 19.8], [2.96, 0.07, 19.79], [0.95, 0.81, 20.83], [8.65, 3.15, 20.92], [4.82, 3.2, 20.95], [4.82, 0.84, 21.02], [2.88, 6.31, 21.97], [6.74, 6.32, 21.99], [2.87, 3.96, 22.02], [6.75, 3.97, 22.05], [4.8, 7.09, 23.07], [8.67, 7.11, 23.08], [0.94, 0.03, 23.1], [4.83, 0.04, 23.22], [2.86, 0.82, 24.23], [2.88, 3.17, 24.25], [6.74, 3.19, 24.28], [6.75, 0.84, 24.33], [4.79, 6.3, 25.28], [8.68, 6.31, 25.28], [4.8, 3.94, 25.38], [8.67, 3.95, 25.4], [6.73, 7.12, 26.31], [10.59, 7.16, 26.36], [2.87, 0.03, 26.44], [6.74, 0.06, 26.6], [4.78, 3.13, 27.63], [8.69, 3.14, 27.64], [4.73, 0.77, 27.7], [1.03, 0.77, 27.72], [6.74, 6.24, 28.44], [2.89, 6.42, 28.54], [6.73, 3.92, 28.66], [2.89, 4.07, 28.68], [8.58, 7.0, 29.66], [4.89, 7.0, 29.67], [7.97, 9.29, 29.86], [5.51, 9.29, 29.87], [10.59, 12.42, 2.67], [6.75, 12.61, 2.7], [6.74, 15.01, 2.74], [10.58, 14.8, 2.78], [4.84, 11.76, 3.81], [8.64, 11.76, 3.84], [8.74, 18.83, 3.87], [12.43, 18.83, 3.89], [14.45, 18.06, 4.91], [6.74, 15.7, 4.99], [10.58, 15.64, 5.0], [10.57, 18.01, 5.08], [12.52, 12.54, 6.03], [8.67, 12.54, 6.06], [12.52, 14.88, 6.09], [8.65, 14.9, 6.12], [10.61, 11.77, 7.17], [6.73, 11.75, 7.14], [14.46, 18.83, 7.17], [10.57, 18.81, 7.29], [12.54, 18.01, 8.29], [12.52, 15.66, 8.32], [8.65, 15.68, 8.35], [8.64, 18.03, 8.41], [10.63, 12.56, 9.39], [6.73, 12.55, 9.35], [10.59, 14.93, 9.46], [6.72, 14.91, 9.47], [8.67, 11.73, 10.38], [4.82, 11.69, 10.41], [12.54, 18.78, 10.5], [8.65, 18.8, 10.68], [10.6, 15.74, 11.71], [6.68, 15.72, 11.71], [10.67, 18.12, 11.78], [14.38, 18.05, 11.78], [8.69, 12.62, 12.5], [12.6, 12.47, 12.72], [8.64, 14.94, 12.72], [12.5, 14.82, 12.76], [6.83, 11.87, 13.73], [10.54, 11.86, 13.74], [7.41, 9.57, 13.93], [9.88, 9.58, 13.93], [8.55, 14.87, 15.06], [12.33, 14.79, 15.07], [10.44, 13.47, 15.47], [6.64, 13.47, 15.47], [10.67, 18.08, 16.03], [14.33, 18.02, 16.03], [8.64, 16.84, 16.38], [12.48, 16.62, 16.46], [10.52, 12.54, 17.61], [6.8, 12.55, 17.62], [9.86, 10.24, 17.65], [7.4, 10.24, 17.67], [8.66, 15.87, 18.61], [12.49, 15.7, 18.64], [12.56, 13.31, 18.58], [8.67, 13.49, 18.71], [14.41, 16.52, 19.76], [10.6, 16.56, 19.75], [10.5, 9.46, 19.8], [6.81, 9.46, 19.83], [4.79, 10.23, 20.85], [12.53, 12.6, 20.85], [8.66, 12.65, 20.93], [8.67, 10.28, 21.02], [6.73, 15.74, 21.96], [10.59, 15.77, 21.97], [6.72, 13.39, 22.03], [10.61, 13.41, 22.0], [8.65, 16.53, 23.06], [12.52, 16.54, 23.08], [4.79, 9.45, 23.11], [8.68, 9.47, 23.22], [6.71, 10.26, 24.24], [6.73, 12.61, 24.25], [10.6, 12.63, 24.24], [10.61, 10.27, 24.33], [8.64, 15.74, 25.27], [12.52, 15.74, 25.28], [8.66, 13.37, 25.37], [12.52, 13.38, 25.39], [10.58, 16.55, 26.31], [14.43, 16.59, 26.36], [6.72, 9.46, 26.44], [10.6, 9.5, 26.59], [8.63, 12.57, 27.62], [12.54, 12.57, 27.64], [8.59, 10.2, 27.7], [4.88, 10.2, 27.72], [10.58, 15.66, 28.44], [6.74, 15.86, 28.54], [10.58, 13.35, 28.66], [6.74, 13.5, 28.68], [12.43, 16.43, 29.66], [8.74, 16.43, 29.67], [11.82, 18.72, 29.86], [9.36, 18.72, 29.87], [4.05, 4.56, 15.23]]}, "run_times": ["search for forms and paths on the learned potential PET-MAD, 2 runs (223 atoms): 64 to 6,536 s each on 16 vCPUs (AMD EPYC).", "r²SCAN relaxations of forms, paths and saddles in the DFT code, 49 runs (223 atoms): 24 to 417 s each on one H100.", "search for forms and paths on the learned potential PET-MAD, 22 runs (215 to 223 atoms): 4 to 767 s each on 8 vCPUs (AMD EPYC, Intel Xeon).", "force constants on the learned potential PET-MAD, from which DFT's optimiser starts, 18 runs (223 atoms): 47 to 270 s each on 8 vCPUs (AMD EPYC, Intel Xeon).", "r²SCAN single point, with a search for lower electronic states, in the DFT code, 11 runs (223 atoms): 24 to 50 s each on one H100.", "HSE06 stresses of the perfect crystal, for its lattice, in the DFT code (2 atoms): 7 s on 16 vCPUs (AMD EPYC).", "HSE06 single point, with a search for lower electronic states, in the DFT code, 6 runs (216 to 224 atoms): 23 to 98 s each on one H100.", "r²SCAN electronic permittivity of the perfect crystal (2 atoms): 3 s on 16 vCPUs (AMD EPYC).", "DD-PBE0 stresses of the perfect crystal, for its lattice, in the DFT code (2 atoms): 12 s on 16 vCPUs (AMD EPYC).", "DD-PBE0 single point, with a search for lower electronic states, in the DFT code, 5 runs (223 to 224 atoms): 29 to 105 s each on one H100.", "PBEsol stresses of the perfect crystal, for its lattice, in the DFT code (2 atoms): 3 s on 16 vCPUs (AMD EPYC).", "PBEsol single point, with a search for lower electronic states, in the DFT code, 8 runs (215 to 224 atoms): 182 to 1,518 s each on 8 vCPUs (AMD EPYC, AMD EPYC 9755).", "r²SCAN single point, with a search for lower electronic states, in the DFT code, 2 runs (216 to 224 atoms): 205 to 206 s each on 16 vCPUs (AMD EPYC).", "r²SCAN band edges of the perfect crystal (2 atoms): 3 s on 16 vCPUs (AMD EPYC).", "HSE06 band edges of the perfect crystal (2 atoms): 5 s on 16 vCPUs (AMD EPYC).", "DD-PBE0 band edges of the perfect crystal (2 atoms): 5 s on 16 vCPUs (AMD EPYC).", "PBEsol band edges of the perfect crystal (2 atoms): 3 s on 16 vCPUs (AMD EPYC).", "r²SCAN relaxations of forms, paths and saddles in the DFT code, 9 runs (215 atoms): 433 to 5,968 s each on 16 vCPUs (AMD EPYC, Intel Xeon).", "r²SCAN single point, with a search for lower electronic states, in the DFT code, 6 runs (215 atoms): 22 to 43 s each on one H200.", "HSE06 single point, with a search for lower electronic states, in the DFT code, 3 runs (215 atoms): 27 to 51 s each on one H200.", "DD-PBE0 single point, with a search for lower electronic states, in the DFT code, 4 runs (215 to 216 atoms): 28 to 39 s each on one H200.", "PBEsol single point, with a search for lower electronic states, in the DFT code, in which at least one calculation stopped for want of memory (215 atoms): 534 s on 8 vCPUs (AMD EPYC).", "PBEsol single point, with a search for lower electronic states, in the DFT code (215 atoms): 275 s on 16 vCPUs (AMD EPYC)."]}